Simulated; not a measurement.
{"series": "Local modes of C_O–H_i in polar orthorhombic HfO₂, by charge", "what_changes": "the charge", "about": "These values are gathered from the members' own records, and the series may have further members that aren't given here. A pair of members is compared in the methods that have both. The methods disagree on it if two put it in opposite orders, each by more than any stated margin, and it's otherwise too close to tell if one is within that margin. Signs are counted likewise. A percentage is null where the mean size is within the margin. Agreement between methods doesn't show that they're right.", "quantities": [{"quantity": "the harmonic wavenumber of the highest local vibrational mode of the defect's light atoms and their neighbours, in cm⁻¹", "methods_and_checks": ["Plane-wave PAW DFT in VASP, by finite displacements, in cells of 64 to 224 sites. Each method relaxes the defect itself, on one fixed lattice. A mode counts as local only outside the host's phonon bands, so a defect with none may still vibrate faster than one whose mode lies in a gap between them. Another method's value is for the mode that is highest in r²SCAN, though it may not be that method's own highest. It's r²SCAN's value times their ratio, which may be from a smaller cell or fewer k-points. A small v is a vacancy. For modes of H, r²SCAN passed a check against 43 measured lines, mostly stretches, in Si, Ge, III–V and II–VI compounds and oxides. Taking the anharmonic fundamental where one is given, it was 3.3% off on average and 12% at worst, and its changes between defects in one host were 15% off, with the right sign in all 61 that were over 3%. Ten of those stretches have only a harmonic value, which was 5% too high on average. With the same anharmonic shifts, HSE06 was about 4% off (mostly too high), PBEsol 6% (mostly too low) and RPBE 3%."], "members": [{"member": "-3", "note": "In r²SCAN it lies 93% above the host's phonon bands. The light atom with the largest share is H (98%), which is nearest to Hf at 1.98 Å and Hf at 2.02 Å.", "r²SCAN": 1520.0, "HSE06": 1514.0, "PBEsol": 1465.0, "RPBE": 1502.0}, {"member": "-1", "note": "In r²SCAN it lies 279% above the host's phonon bands. The light atom with the largest share is H (92%), which is nearest to C at 1.10 Å and Hf at 2.17 Å.", "r²SCAN": 2983.0, "HSE06": 2999.0, "PBEsol": 2813.0, "RPBE": 2903.0}, {"member": "+1", "note": "In r²SCAN it lies 288% above the host's phonon bands. The light atom with the largest share is H (93%), which is nearest to C at 1.09 Å and Hf at 2.49 Å.", "r²SCAN": 3055.0, "HSE06": 3084.0, "PBEsol": 2925.0, "RPBE": 3012.0}, {"member": "+3", "note": "In r²SCAN it lies 284% above the host's phonon bands. The light atom with the largest share is H (93%), which is nearest to C at 1.09 Å and Hf at 2.41 Å.", "r²SCAN": 3018.0, "HSE06": 3057.0, "PBEsol": 2875.0, "RPBE": 2957.0}], "agreement": {"margin": 10.0, "all methods": {"on_each_member's_sign": {"agree": 4, "disagree": 0}, "on_each_pair's_order": {"agree": 6, "disagree": 0}}, "HSE06 against r²SCAN": {"on_each_member's_sign": {"agree": 4, "disagree": 0}, "on_each_pair's_order": {"agree": 6, "disagree": 0}, "mean_difference": 19.5, "mean_absolute_difference_as_percent_of_the_mean_size": 0.9, "mean_absolute_difference_in_changes_between_members_as_percent_of_their_mean_size": 3.2}, "PBEsol against r²SCAN": {"on_each_member's_sign": {"agree": 4, "disagree": 0}, "on_each_pair's_order": {"agree": 6, "disagree": 0}, "mean_difference": -124.0, "mean_absolute_difference_as_percent_of_the_mean_size": 4.7, "mean_absolute_difference_in_changes_between_members_as_percent_of_their_mean_size": 7.7}, "RPBE against r²SCAN": {"on_each_member's_sign": {"agree": 4, "disagree": 0}, "on_each_pair's_order": {"agree": 6, "disagree": 0}, "mean_difference": -50.5, "mean_absolute_difference_as_percent_of_the_mean_size": 1.9, "mean_absolute_difference_in_changes_between_members_as_percent_of_their_mean_size": 4.4}}}]}